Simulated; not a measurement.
{"formula": "Ca3Rh(CN)3", "space_group": "P6_3/m", "property": "phonon spectrum", "method": {"name": "harmonic phonons by finite displacements in r²SCAN", "program": "The DFT code for the forces and phonopy 4.13 for the interpolation, with our own scripts for the force constants and sums", "known_error": "In our tests of r²SCAN on insulators without moments, the highest optical frequency at Γ, without any longitudinal shift, was typically 1.3% from the measured one (91 crystals) and the entropy at 298 K 1.2% (62), with nine in ten within about 6 and 4%, but one soft polar mode was 30% too low."}, "notes": ["The force constants are from frozen waves at 4 distinct wavevectors, on a superlattice that is at least 10 Å across.", "The LO–TO splitting is from Born charges and ε∞ found by perturbation theory with r²SCAN.", "The sums over the modes are given whether or not the crystal survives to each temperature, and leave out anharmonicity and thermal expansion.", "An instability between the calculated wavevectors could be missed, as could a weak one to a uniform strain.", "The Debye temperature is that of a Debye spectrum with the same mean frequency, and can lie far from the usual one, which rests on the sound waves.", "Wavevectors q are in the reciprocal axes of the conventional cell."], "caution": "Some of these results are doubtful; see the notes after them.", "structure": {"cell": {"a": 8.543, "c": 5.084}, "sites": [["Ca", "6h", 0.357, 0.0585, 0.25], ["Rh", "2c", "1/3", "2/3", 0.25], ["C", "6h", 0.1313, 0.7, 0.25], ["N", "6h", 0.0157, 0.7452, 0.25]], "relaxed_in": "r²SCAN", "starting_structure": "a guess, made by putting other elements into a known structure and scaling its cell"}, "values": {"has_imaginary_modes": false, "highest_frequency_cm-1": 1814, "optical_frequencies_at_gamma_cm-1": [64, 64, 88, 94, 109, 109, 111, 115, 115, 118, 118, 129, 135, 149, 149, 170, 170, 182, 185, 186, 186, 236, 239, 239, 242, 242, 245, 259, 260, 260, 272, 272, 281, 357, 373, 489, 489, 499, 499, 513, 513, 519, 519, 547, 547, 561, 561, 562, 562, 573, 581, 1703, 1703, 1748, 1748, 1801, 1811], "frequencies_at_zone_boundary_cm-1": {"M": [44, 54, 61, 62, 84, 93, 97, 101, 109, 110, 112, 115, 124, 128, 136, 142, 152, 159, 168, 169, 174, 183, 187, 208, 227, 232, 236, 246, 251, 252, 258, 266, 271, 275, 284, 294, 365, 369, 484, 493, 497, 498, 514, 515, 517, 520, 550, 550, 562, 563, 565, 567, 576, 579, 1704, 1706, 1750, 1792, 1810, 1812], "A": [74, 74, 74, 74, 91, 91, 103, 103, 103, 103, 111, 111, 156, 156, 164, 164, 164, 164, 202, 202, 202, 202, 211, 211, 229, 229, 229, 229, 249, 249, 268, 268, 268, 268, 299, 299, 364, 364, 495, 495, 495, 495, 509, 509, 509, 509, 546, 546, 561, 561, 561, 561, 595, 595, 1718, 1718, 1718, 1718, 1791, 1791], "L": [77, 77, 91, 91, 95, 95, 99, 99, 108, 108, 120, 120, 150, 150, 169, 169, 171, 171, 199, 199, 202, 202, 212, 212, 227, 227, 235, 235, 252, 252, 266, 266, 267, 267, 293, 293, 367, 367, 490, 490, 497, 497, 508, 508, 510, 510, 549, 549, 562, 562, 563, 563, 594, 594, 1719, 1719, 1732, 1732, 1787, 1787]}, "dispersion_cm-1": {"(ζ, 0, 0)": {"ζ = 0": [0, 0, 0, 64, 64, 88, 94, 109, 109, 111, 115, 115, 118, 119, 129, 135, 149, 149, 170, 181, 182, 185, 186, 186, 236, 239, 239, 242, 245, 259, 260, 260, 272, 272, 281, 311, 357, 373, 489, 498, 499, 499, 513, 513, 519, 519, 547, 547, 561, 561, 562, 570, 573, 581, 1703, 1703, 1748, 1801, 1807, 1811], "ζ = 1/4*": [6, 31, 54, 67, 79, 87, 92, 99, 109, 109, 113, 116, 120, 126, 134, 138, 150, 155, 166, 174, 180, 181, 188, 205, 225, 237, 238, 244, 247, 257, 259, 260, 271, 274, 282, 304, 360, 372, 486, 496, 497, 499, 514, 514, 518, 520, 548, 549, 559, 560, 566, 571, 574, 580, 1703, 1704, 1748, 1798, 1807, 1814], "ζ = 1/2": [44, 54, 61, 62, 84, 93, 97, 101, 109, 110, 112, 115, 124, 128, 136, 142, 152, 159, 168, 169, 174, 183, 187, 208, 227, 232, 236, 246, 251, 252, 258, 266, 271, 275, 284, 294, 365, 369, 484, 493, 497, 498, 514, 515, 517, 520, 550, 550, 562, 563, 565, 567, 576, 579, 1704, 1706, 1750, 1792, 1810, 1812]}, "(ζ, ζ, 0)": {"ζ = 0": [0, 0, 0, 64, 64, 88, 94, 109, 109, 111, 115, 115, 118, 119, 129, 135, 149, 149, 170, 181, 182, 185, 186, 186, 236, 239, 239, 242, 245, 259, 260, 260, 272, 272, 281, 311, 357, 373, 489, 498, 499, 499, 513, 513, 519, 519, 547, 547, 561, 561, 562, 570, 573, 581, 1703, 1703, 1748, 1801, 1807, 1811], "ζ = 1/3*": [61, 61, 65, 70, 70, 72, 104, 106, 106, 114, 114, 118, 126, 126, 137, 142, 163, 163, 165, 169, 169, 177, 194, 194, 222, 222, 246, 252, 254, 254, 263, 273, 273, 275, 275, 284, 367, 367, 484, 492, 497, 497, 513, 517, 517, 519, 551, 551, 562, 564, 564, 565, 577, 577, 1704, 1727, 1727, 1793, 1812, 1812], "ζ = 1/2": [44, 54, 61, 62, 84, 93, 97, 101, 109, 110, 112, 115, 124, 128, 136, 142, 152, 159, 168, 169, 174, 183, 187, 208, 227, 232, 236, 246, 251, 252, 258, 266, 271, 275, 284, 294, 365, 369, 484, 493, 497, 498, 514, 515, 517, 520, 550, 550, 562, 563, 565, 567, 576, 579, 1704, 1706, 1750, 1792, 1810, 1812]}, "(0, 0, ζ)": {"ζ = 0": [0, 0, 0, 64, 64, 88, 94, 109, 109, 111, 115, 115, 118, 118, 135, 135, 149, 149, 170, 170, 182, 185, 186, 186, 236, 239, 239, 242, 242, 259, 260, 260, 272, 272, 281, 347, 357, 373, 489, 489, 499, 499, 513, 513, 519, 519, 547, 547, 561, 561, 562, 562, 581, 587, 1703, 1703, 1748, 1748, 1801, 1811], "ζ = 1/4*": [44, 44, 69, 69, 83, 92, 105, 105, 108, 109, 113, 113, 128, 150, 150, 160, 160, 171, 171, 174, 174, 182, 182, 226, 234, 234, 236, 236, 238, 257, 266, 266, 273, 273, 277, 334, 359, 370, 491, 491, 498, 498, 511, 511, 515, 515, 547, 547, 561, 561, 562, 562, 586, 592, 1706, 1706, 1738, 1738, 1795, 1802], "ζ = 1/2": [74, 74, 74, 74, 91, 91, 103, 103, 103, 103, 111, 111, 156, 156, 164, 164, 164, 164, 202, 202, 202, 202, 211, 211, 229, 229, 229, 229, 249, 249, 268, 268, 268, 268, 299, 299, 364, 364, 495, 495, 495, 495, 509, 509, 509, 509, 546, 546, 561, 561, 561, 561, 595, 595, 1718, 1718, 1718, 1718, 1791, 1791]}}, "density_of_states": {"bin_width_cm-1": 100, "percent_of_modes": [12, 25, 22, 4, 7, 20, 0, 0, 0, 0, 0, 0, 0, 0, 0, 0, 0, 9, 1]}, "mean_frequency_cm-1": 434, "mean_frequency_by_element_cm-1": {"Ca": 175, "Rh": 188, "C": 701, "N": 509}, "debye_temperature_of_the_mean_frequency_K": 833, "widest_gap_cm-1": 1108, "branch_groups": [{"branches": 36, "range_cm-1": [0, 347], "kinetic_energy_percent": {"Ca": 49, "N": 31, "Rh": 14}}, {"branches": 2, "range_cm-1": [357, 373], "kinetic_energy_percent": {"C": 75, "N": 19}}, {"branches": 4, "range_cm-1": [484, 499], "kinetic_energy_percent": {"C": 75, "N": 15}}, {"branches": 4, "range_cm-1": [508, 520], "kinetic_energy_percent": {"C": 85, "N": 11}}, {"branches": 2, "range_cm-1": [546, 552], "kinetic_energy_percent": {"N": 55, "C": 43}}, {"branches": 6, "range_cm-1": [558, 595], "kinetic_energy_percent": {"C": 56, "N": 32, "Rh": 11}}, {"branches": 6, "range_cm-1": [1703, 1814], "kinetic_energy_percent": {"C": 57, "N": 42}}], "zero_point_energy_meV_per_atom": 80.7, "vibrational_free_energy_meV_per_atom": {"50 K": 80, "100 K": 78, "200 K": 67, "298 K": 48, "600 K": -46, "1000 K": -223}, "vibrational_entropy_J_per_K_mol_atoms": {"50 K": 1.9, "100 K": 6.5, "200 K": 15.2, "298 K": 22.1, "600 K": 36.4, "1000 K": 48.1}, "isochoric_heat_capacity_J_per_K_mol_atoms": {"50 K": 4.0, "100 K": 9.5, "200 K": 15.7, "298 K": 18.6, "600 K": 22.0, "1000 K": 23.5}, "isochoric_specific_heat_at_298_K_J_per_g_K": 0.618, "mean_on_site_force_constant_N_per_m": {"Ca": 90, "Rh": 387, "C": 545, "N": 442}, "rms_displacement_along_one_axis_at_298_K_Å": null, "rms_displacement_along_one_axis_at_0_K_Å": null, "rms_displacement_by_axis_at_298_K_Å": null}, "ground_state": {"method": "r²SCAN", "program": "dft", "energy_above_hull_meV_per_atom": 40, "magnetic_order": "none"}, "notes_on_the_results": {"notes": ["No mode is imaginary at the wavevectors that were calculated. Between them the interpolation dips to 15i cm⁻¹ in a few modes, which is probably its own error. Calculated directly at q = (1/6, 0, 0), where it gave 14i, the lowest mode is 18 cm⁻¹.", "The optical frequencies at Γ are without the shift of the longitudinal modes, which takes none above the highest.", "The zone's boundary is listed only where a wave doubles the cell. The softest mode there has 51% of its kinetic energy on Ca and 31% on Rh, and moves the atoms mostly perpendicular to c. Ca moves furthest.", "The displacements are unsettled and may be far off, and the sums at 50 to 200 K are less sure than the rest, since they rest on the longest waves, which the interpolation makes too soft.", "The dispersion's lines are in the reciprocal axes of the conventional cell, and run from Γ up to the wave that doubles the primitive cell. A point with * is interpolated, which is least sure for the lowest branches, and can make a real mode imaginary. At ζ = 0 the longitudinal modes have their shift for that direction. Here the interpolation may well make the lowest modes too soft.", "The remaining notes are on the crystal's structure and ground state.", "At its size, the gap in r²SCAN is typically 20 to 40% too narrow, by our tests, and can be under half the real one."]}, "run_times": {"this_property": ["r²SCAN single point, 77 runs: from 14 s (20 atoms, 288 k-points) to 11 min (120 atoms, 40 k-points) on 16 vCPUs, summing to 2.9 h.", "r²SCAN DFPT permittivity and Born charges with their ground state (20 atoms, 96 k-points, further k-points of its own for the field's response): 14 s on 16 vCPUs (AMD EPYC).", "phonopy, phonon spectrum and thermal properties from given force constants (20 atoms): 4 s on 4 vCPUs (AMD EPYC).", "phonopy, phonon density of states from given force constants (20 atoms): 3 s on 4 vCPUs (AMD EPYC).", "phonopy, phonon dispersion from given force constants (20 atoms): 2 s on 4 vCPUs (AMD EPYC).", "Together these used 46 vCPU-hours."]}}